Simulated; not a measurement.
{"property": "local vibrational modes of a defect", "host": "hexagonal La₂O₃", "formula": "La2O3", "defect": "N on a site of O paired with a vacancy of O", "symbol": "N_O–v_O", "charge": "-1", "space_group_of_the_host": "P-3m1", "series": ["Local modes of N on a site of O paired with another defect, in hexagonal La₂O₃", "Local modes of N_O–v_O in hexagonal La₂O₃, by charge", "Local modes of N_O–v_O(-1) across hosts"], "method": "Every value is calculated by DFT, and not measured, in the plane-wave PAW program VASP 6.6.1, and is in the meta-GGA r²SCAN unless it's under another method's name. The cell has 70 sites, on the lattice of r²SCAN in our DFT code, with one mean-value k-point, a cutoff of 500 eV and the PAW files La_GW, N_GW_new and O_GW_new. Its charge has a uniform background, and its forces no correction for that. Each run began with a rough one in PBEsol, from neutral atoms, whose mismatch in charge can set off a BRMIX warning there. The form and spin that it starts from were the lowest at this charge in HSE06, in a search of many sites, shapes and spins in our DFT code, on an earlier build, in which this charge is stable for some Fermi levels. That leaves out states whose carrier spreads into the host's bands. Such a search misses a lower form in about 4% of cases. r²SCAN relaxed that start, and moved the light atom (N#1) by ±0.02 Å along three axes. The other force constants began as the perfect supercell's in r²SCAN, with guessed springs for new bonds. Those that a local mode needs were then calculated, by further moves along it, until at least 95% of it lay along calculated moves. That analysis is by our own code. To compare methods, the screened hybrid HSE06 and the GGAs PBEsol and RPBE were each set to relax the defect in that cell, and to move one light atom there along its stiffest axis. All keep that one lattice. Each method's own would change its values. There is no dispersion term, spin–orbit coupling, temperature or zero-point expansion of the lattice.", "lab_check": "For modes of heavier atoms, r²SCAN passed a check against 45 measured lines in semiconductors, with none in an oxide. It found no mode for one. Its harmonic values of the rest were 2.0% off on average and 9% at worst, and its changes between defects in one host were 8% off, with the right sign in 269 of the 270 that were over 3%. HSE06 was about 2% off, and PBEsol and RPBE 3 to 4% too low. Over both H and heavier atoms, 45 isotope shifts were 4.6% off. Most of the measured lines were read in abstracts, reviews and tables, and no mode in a gap of the host's bands was among them.", "known_error": "In 95 defects in oxides, nitrides and other crystals with wide gaps, a cell of about twice this size changed local modes by 0.5% on average and 2.6% at most, but for one that relaxed otherwise. A 2×2×2 k-mesh changed those of about 120 defects by 0.2% on average and 3% at most. Harder PAW files at 950 eV changed 115 defects' modes by 0.5% on average and 7% at most. Moving every atom changed three defects' by at most 0.2%. A mode near a band's edge can count as local in one cell and not in another, and one can be missed if it's weakly localised, above all in a gap, or if it lies mostly on a displaced neighbour. Under 1,000 cm⁻¹ HSE06's values, which come from its forces, are now and then rough. ", "definitions": "A local mode here lies outside the perfect crystal's phonon bands (over 1% above their top, or in a gap and 2.5% clear of them), and has at least 30% of its kinetic energy on the light atoms and their neighbours. The defect's other atoms may have modes of their own, which are given apart, and only where they were calculated and lie over 2% above the bands. The point group is that of the atoms within about 3 Å of the defect, to 0.05 Å. Modes that it makes degenerate are given as one, at their mean, since the cell's shape and its k-points can split them, and can lower the point group too. Wavenumbers are harmonic unless they're called anharmonic, and are for each element's commonest isotope. Whether a mode shows in infrared absorption or Raman scattering isn't calculated. A light atom's force constants and own wavenumbers are with every other atom held, along its three principal axes, and aren't lines of a spectrum. Its quartiles are those of the wavenumbers among which its kinetic energy along that axis is shared once all atoms move. Inside the host's bands these are rough, since they rest mostly on the perfect crystal's force constants, and are no sharp lines. A small v is a vacancy.", "structure_in_r²SCAN": {"shape": "One N lies on a 4-fold site of O, with 4 La at 2.33 to 2.39 Å and 3 O at 2.96 to 2.97 Å. A 6-fold site of O is empty, 3.13 Å from the N.", "point_group": "Cs", "atoms_Å": {"N#1": "0.000 0.000 0.000", "La#2": "-1.981 1.083 -0.589", "La#3": "1.984 1.083 -0.593", "La#4": "0.002 -2.250 -0.632", "La#5": "0.001 -0.019 2.388"}, "largest_force_left_eV/Å": 0.004}, "electrons_in_r²SCAN": {"net_spin_μB": 0, "least_gap_within_one_spin_at_the_k_point_eV": 0.96, "energies_of_other_net_spins_above_it_unrelaxed_eV": {"2 μB": 0.87}}, "top_of_the_host's_phonon_bands_in_r²SCAN": "552 cm⁻¹, from the force constants of a perfect cell of 120 sites. Those lack the long-range field of the longest longitudinal optical waves, which may lie higher, or in a gap. Without that field a gap among the optical bands can also close, and a mode in it then isn't listed.", "local_modes": "In r²SCAN none was found about N#1, whose motion is shared among the host's own modes, or only weakly localised.", "light_atoms_in_r²SCAN": [{"atom": "N#1", "neighbours_Å": {"La#2": 2.333, "La#3": 2.336, "La#4": 2.337, "La#5": 2.388}, "principal_axes": [{"axis": "-1.00 0.07 0.00", "force_constant_eV/Å²": 12.1, "own_wavenumber_cm⁻¹": 485, "quartiles_cm⁻¹": [400, 540, 540]}, {"axis": "0.06 0.98 0.18", "force_constant_eV/Å²": 11.5, "own_wavenumber_cm⁻¹": 473, "quartiles_cm⁻¹": [390, 540, 550]}, {"axis": "0.01 0.18 -0.98", "force_constant_eV/Å²": 8.75, "own_wavenumber_cm⁻¹": 412, "quartiles_cm⁻¹": [330, 380, 530]}]}], "own_wavenumber_of_N#1_along_its_stiffest_axis": {"by_method_cm⁻¹": {"r²SCAN": 485, "HSE06": 485, "PBEsol": 470, "RPBE": 479}, "methods'_range_as_%_of_their_mean": 3.1}, "bonds_by_method_Å": {"mean from N#1 to La#2, La#3, La#4 and La#5": {"r²SCAN": 2.348, "HSE06": 2.34, "PBEsol": 2.344, "RPBE": 2.346}}, "host_crystal": {"primitive_cell_Å": ["3.9352 0.0000 0.0000", "-1.9676 3.4080 0.0000", "0.0000 0.0000 6.1270"], "supercell_matrices": {"70 sites": [[2, -1, 0], [-1, -3, -1], [1, 3, -1]]}}, "run_times": ["r²SCAN relaxation, force constants and local modes, in VASP, in the small cell (69 atoms): 4,842 s on 16 vCPUs (Intel Xeon).", "HSE06 relaxation and displacements, in VASP, in the small cell (69 atoms): 2,485 s on 32 vCPUs (AMD EPYC).", "PBEsol relaxation and displacements, in VASP, in the small cell (69 atoms): 823 s on 16 vCPUs (Intel Xeon).", "RPBE relaxation and displacements, in VASP, in the small cell (69 atoms): 1,487 s on 16 vCPUs (Intel Xeon).", "r²SCAN single point at another spin, in VASP, in the small cell (69 atoms): 571 s on 16 vCPUs (AMD EPYC)."]}